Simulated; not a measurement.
{"series": "Pairs of Mg on a site of B with a defect on a site of N in zinc-blende BN, at the charge 0", "what_changes": "the partner", "about": "These values are gathered from the members' own records, and the series may have further members that aren't given here. A pair of members is compared in the methods that have both. The methods disagree on it if two put it in opposite orders, each by more than any stated margin, and it's otherwise too close to tell if one is within that margin. Signs are counted likewise. A percentage is null where the mean size is within the margin. Agreement between methods doesn't show that they're right.", "quantities": [{"quantity": "the relaxation volume, in Å³", "methods_and_checks": ["Plane-wave PAW DFT, from supercells' stresses, with each method on its own lattice. Against measurements, and as a share of their mean size, HSE06 missed the volumes of 12 dopants in Si, Ge, GaAs and diamond by 20% on average, the pressure shifts of 16 levels in Si, Ge, GaAs and InP by 19%, and the traceless dipoles of 6 defects in Si and diamond by 26%, with every clear sign right. Most of those levels' shifts are largely the band's own. No other host was checked, and so no oxide or nitride."], "members": [{"member": "C on a site of N", "HSE06": 10.8, "DD-r²SCAN": 10.8, "r²SCAN": 11.1}, {"member": "O on a site of N", "HSE06": 9.4, "DD-r²SCAN": 9.3, "r²SCAN": 9.6}, {"member": "a vacancy of N", "HSE06": 5.8, "DD-r²SCAN": 5.8, "r²SCAN": 5.9}], "agreement": {"margin": 0.7, "all methods": {"on_each_member's_sign": {"agree": 3, "disagree": 0}, "on_each_pair's_order": {"agree": 3, "disagree": 0}}, "DD-r²SCAN against HSE06": {"on_each_member's_sign": {"agree": 3, "disagree": 0}, "on_each_pair's_order": {"agree": 3, "disagree": 0}, "mean_difference": -0.0333, "mean_absolute_difference_as_percent_of_the_mean_size": 0.4, "mean_absolute_difference_in_changes_between_members_as_percent_of_their_mean_size": 2.0}, "r²SCAN against HSE06": {"on_each_member's_sign": {"agree": 3, "disagree": 0}, "on_each_pair's_order": {"agree": 3, "disagree": 0}, "mean_difference": 0.2, "mean_absolute_difference_as_percent_of_the_mean_size": 2.3, "mean_absolute_difference_in_changes_between_members_as_percent_of_their_mean_size": 4.0}}}]}